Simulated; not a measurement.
{"material": "P6₃/mmc Hf(10-11) on I4/mmm Pr₂O₂Te(103)", "family": "metals on semiconductors and insulators", "design": {"substrate": "Pr2O2Te", "film": "Hf", "fit": 1}, "method": "One abrupt interface between two stoichiometric slabs in vacuum, at 0 K, with the film strained to the substrate. Indices are on the axes of each space group's standard setting. Each crystal was relaxed beforehand in r²SCAN+rVV10 in VASP. The learned potential PET-MAD ranked its faces and endings, and with D3 chose the arrangement, and but for magnetic metals and some other magnets set the film's thinning and inner displacements and each slab's far face, which DFT holds as they are. r²SCAN+rVV10 in our DFT code (PAW, 480 eV, dipole correction) relaxed up to 6 Å on each side of the interface, and the same atoms of each slab alone, for up to three pairs of endings. The values are those of the pair with the highest work of separation less the cost of its two cuts, which is the potential's less what the bare slabs gain in DFT. Band edges are those of the unstrained bulk crystals in HSE06, plus any spin–orbit shift from r²SCAN in VASP, lined up by the atoms' potentials in each slab's middle, and followed to the interface along any field there.", "check_against_measurements": {"summary": "The barriers were compared with published measurements on 249 pairs, whatever face was measured and with a pair's two barriers related by its measured gap, and were 0.45 eV off for electrons and 0.53 for holes (root mean square), with the largest misses on wide gaps. Their differences between two substrates under one metal beat predicting none, though for electrons only narrowly without the gaps of over 5 eV, but those between two metals on one substrate didn't: they were 0.44 eV off against 0.38, though 70% of those measured at 0.2 eV or more had the right sign. The works were compared with those of 62 pairs, mostly from liquid drops on ceramics or glass and then raised by 28% (the median by which the solid metals' calculated surface energies exceed their liquids' measured surface tensions), and were 0.76 J/m² too high on average, most of all on nitrides, SiC and diamond, and their differences were worse than predicting none (1.04 against 0.54 J/m²). The dipole is unchecked. Where two metals' barriers were calculated to differ by 0.65 eV or more, the measured difference was typically a third of that, so a ranking of metals is the calculation's, and may not hold in real contacts. The 25 electron barriers that were calculated at 0.6 eV or less, with 1.5 eV or more for holes, were 0.5 eV too low on average. About a fifth of the library was added after this comparison: most of its magnets, ordered alloys and semimetals, every crystal of over 24 atoms, and those with Pr, Nd or a noble gas. Eleven electron barriers with those metals, seven of them Cr's, were then 0.77 eV off, or 0.43 without Cr on BN, which was 2.2 eV too low. Three more were stopped unfinished.", "properties": {"electron barrier": {"bar": "missed, with an error in a change of substrate of 0.63 eV, against a bar of 0.40 and 1.31 for predicting no change", "least_change_taken_as_resolved": "0.65 eV"}, "hole barrier": {"bar": "missed, with an error in a change of substrate of 0.80 eV, against a bar of 0.40 and 1.71 for predicting no change", "least_change_taken_as_resolved": "0.8 eV"}}, "failed": {"a barrier's change between two metals on one substrate": "an error of 0.44 eV, against a bar of 0.40 and 0.38 for predicting no change", "work of separation": "an error in a change of 1.04 J/m², against a bar of 0.45 and 0.54 for predicting no change"}}, "known_limit": "Against measurements of liquid metals on crystals with a gap, this method's works of separation did worse than predicting no change. They are those of ideal, clean faces, and can be many times the measured ones, above all on diamond, SiC and nitrides.", "warnings": ["The 4f electrons of Pr are held in the core, as for a trivalent atom, by pslibrary's PAW files with an added f projector that was set by agreement with VASP.", "In real Pr₂O₂Te, 4f levels can lie inside this gap, which may then be narrower, and neither code has them.", "Nothing tests how far the two crystals would react in time, or whether this interface could be grown. Other faces, endings or oxygen contents can give very different values."], "substrate": {"formula": "Pr2O2Te", "space_group": "I4/mmm", "lattice_lengths_A": [4.078, 4.078, 12.969], "face": "(103)", "cells_in_the_ending": 1, "outer_planes_before_relaxing": "O, Pr₂Te at 0.7 Å, O at 1.5 Å, O at 3.0 Å", "on_the_relaxed_bare_face": "each element's outermost atom lies at a depth of 0.0 Å for O, 0.7 Å for Te and 0.7 Å for Pr", "hse06_gap_eV": 2.25, "r2scan_rvv10_gap_without_spin_orbit_coupling_eV": 2.06, "spin_orbit_coupling_included": true, "bare_ionisation_energy_eV": 4.48, "bare_electron_affinity_eV": 2.23}, "film": {"formula": "Hf", "space_group": "P6_3/mmc", "lattice_lengths_A": [3.183, 3.183, 5.022], "face": "(10-11)", "cells_in_the_ending": 1, "outer_planes_before_relaxing": "Hf, Hf at 0.4 Å, Hf at 2.4 Å, Hf at 2.8 Å", "note": "The lattice lengths are the unstrained crystal's, and the bare levels the strained film's.", "bare_work_function_eV": 4.15}, "fit": "6 cells of Hf(10-11) on 3 of Pr₂O₂Te(103), with [1-210] along [3-1-1], in 109.1 Å² and 165 atoms; the film is strained by +4.3% and −4.4% in the plane and −0.2% along its normal", "values": {"electron_barrier_eV": 0.28, "hole_barrier_eV": 1.97, "work_of_separation_J_per_m2": 1.81, "shortest_distance_across_A": 2.08, "interface_dipole_eV": 1.65}, "standard_errors": {}, "definitions": {"electron_barrier_eV": "The substrate's conduction edge less the Fermi level.", "hole_barrier_eV": "The Fermi level less the substrate's valence edge.", "work_of_separation_J_per_m2": "The energy to part the interface into two relaxed slabs, with the film still strained.", "shortest_distance_across_A": "The shortest distance between an atom of the substrate and one of the film.", "interface_dipole_eV": "How far joining raises the film's levels against the substrate's, from where a common vacuum level puts them."}, "search": ["the learned potential PET-MAD, with D3's dispersion, relaxed 32 placings, and has a work of separation of 1.77 J/m² for this one", "Pr₂O₂Te ends, before relaxing and in one cell of its face, in O, Pr₂Te at 0.7 Å, O at 1.5 Å, O at 3.0 Å", "Hf ends, before relaxing and in one cell of its face, in Hf, Hf at 0.4 Å, Hf at 2.4 Å, Hf at 2.8 Å", "the potential has no spin, and was given La in place of Pr"], "other_endings": [], "bonding": "shortest distance across 2.08 Å (Hf–O, the film's atom first); contacts within 1.17 times their covalent radii and 0.7 Å of both atoms' shortest: Hf–O 4.6 per nm² at 2.08–2.67 Å, Hf–Te 5.5 per nm² at 3.07–3.41 Å, Hf–Pr 7.3 per nm² at 3.31–3.81 Å", "structure": {"cell_A": [[2.039, 8.915, 0.0], [-12.235, 0.0, 0.0], [0.0, 0.0, 44.8]], "symbols": "O Pr Te Pr O O Pr Te Pr O O Pr Te Pr O O Pr Te Pr O O Pr Te Pr O O Pr Te Pr O O Pr Te Pr O O Pr Te Pr O O Pr Te Pr O O Pr Te Pr O O Pr Te Pr O O Pr Te Pr O O Pr Te Pr O O Pr Te Pr O O Pr Te Pr O O Pr Te Pr O O Pr Te Pr O O Pr Te Pr O O Pr Te Pr O O Pr Te Pr O O Pr Te Pr O Hf Hf Hf Hf Hf Hf Hf Hf Hf Hf Hf Hf Hf Hf Hf Hf Hf Hf Hf Hf Hf Hf Hf Hf Hf Hf Hf Hf Hf Hf Hf Hf Hf Hf Hf Hf Hf Hf Hf Hf Hf Hf Hf Hf Hf Hf Hf Hf Hf Hf Hf Hf Hf Hf Hf Hf Hf Hf Hf Hf", "substrate_atoms": 105, "positions_from_the_learned_potential_A": [[-6.12, 4.01, 6.75], [-6.12, 1.74, 7.44], [-6.12, 7.85, 7.43], [-8.16, 4.88, 7.46], [-8.16, 2.65, 8.19], [-6.12, 1.31, 9.71], [-8.16, 7.92, 10.32], [-6.12, 5.05, 10.4], [-8.16, 2.17, 10.55], [-6.12, 8.82, 11.18], [-8.16, 7.44, 12.68], [-8.16, 5.18, 13.35], [-6.12, 2.28, 13.42], [-6.12, 8.3, 13.49], [-6.12, 6.04, 14.16], [-8.16, 4.64, 15.65], [-8.16, 2.38, 16.32], [-8.16, 8.4, 16.39], [-6.12, 5.5, 16.46], [-6.12, 3.24, 17.13], [-8.16, 1.84, 18.61], [-6.12, 8.5, 19.29], [-8.16, 5.6, 19.36], [-6.12, 2.7, 19.42], [-6.12, 0.44, 20.1], [-6.13, 8.0, 21.62], [-6.13, 5.71, 22.22], [-8.16, 2.81, 22.53], [-8.15, 8.9, 22.41], [-8.16, 6.65, 23.11], [-6.15, 5.13, 24.59], [-6.02, 2.87, 25.2], [-8.19, 0.07, 25.56], [-8.12, 6.12, 25.38], [-7.87, 3.5, 26.82], [-2.04, 4.01, 6.75], [-2.04, 1.74, 7.44], [-2.05, 7.85, 7.43], [-4.08, 4.88, 7.46], [-4.08, 2.65, 8.19], [-2.04, 1.31, 9.71], [-4.08, 7.92, 10.32], [-2.04, 5.05, 10.4], [-4.08, 2.17, 10.55], [-2.04, 8.82, 11.18], [-4.08, 7.44, 12.68], [-4.08, 5.18, 13.35], [-2.04, 2.28, 13.42], [-2.04, 8.3, 13.49], [-2.04, 6.04, 14.16], [-4.08, 4.64, 15.65], [-4.08, 2.38, 16.32], [-4.08, 8.4, 16.39], [-2.04, 5.5, 16.46], [-2.04, 3.24, 17.13], [-4.08, 1.84, 18.61], [-2.04, 8.5, 19.29], [-4.08, 5.6, 19.36], [-2.04, 2.7, 19.42], [-2.04, 0.44, 20.1], [-2.04, 7.99, 21.62], [-2.07, 5.71, 22.18], [-4.08, 2.81, 22.38], [-4.08, 8.87, 22.41], [-4.11, 6.59, 23.05], [-2.07, 5.2, 24.51], [-2.06, 2.96, 25.19], [-4.09, 0.01, 25.4], [-4.09, 6.11, 25.35], [-4.07, 3.78, 26.13], [-10.19, 4.01, 6.75], [-10.2, 1.74, 7.44], [-10.2, 7.85, 7.43], [-0.0, 4.88, 7.46], [-0.0, 2.65, 8.19], [-10.2, 1.31, 9.71], [-0.0, 7.92, 10.32], [-10.2, 5.05, 10.4], [-0.0, 2.17, 10.55], [-10.2, 8.82, 11.18], [-0.0, 7.44, 12.68], [-0.0, 5.18, 13.35], [-10.2, 2.28, 13.42], [-10.2, 8.3, 13.49], [-10.2, 6.04, 14.16], [-0.0, 4.64, 15.65], [-0.0, 2.38, 16.32], [0.0, 8.4, 16.39], [-10.2, 5.5, 16.46], [-10.2, 3.24, 17.13], [-0.0, 1.84, 18.61], [-10.2, 8.5, 19.29], [0.0, 5.6, 19.36], [-10.2, 2.7, 19.42], [-10.2, 0.44, 20.1], [-10.18, 8.0, 21.63], [-10.15, 5.7, 22.22], [0.02, 2.75, 22.53], [-0.01, 8.87, 22.38], [0.03, 6.59, 23.0], [-10.13, 5.14, 24.64], [-10.24, 2.96, 25.43], [2.01, 8.84, 26.12], [0.0, 6.14, 25.24], [-0.09, 3.91, 26.12], [-4.37, 2.37, 38.05], [-7.5, 3.21, 37.77], [-6.06, 1.24, 35.82], [-9.13, 2.04, 35.42], [-7.08, 3.07, 33.33], [-4.72, 0.9, 32.99], [-8.76, 1.93, 30.88], [-5.76, 2.75, 30.42], [-4.35, 0.72, 28.36], [-7.51, 1.65, 28.11], [-3.01, 8.31, 38.05], [-8.18, 0.24, 37.77], [-4.7, 7.18, 35.82], [-7.77, 7.98, 35.42], [-7.76, 0.1, 33.33], [-3.36, 6.85, 32.99], [-7.41, 7.88, 30.93], [-4.38, 8.72, 30.51], [-2.94, 6.68, 28.64], [-6.08, 7.55, 28.26], [-10.49, 2.37, 38.05], [-1.38, 3.21, 37.77], [0.06, 1.24, 35.82], [-3.02, 2.04, 35.42], [-0.96, 3.07, 33.33], [-10.83, 0.9, 32.99], [-2.75, 1.96, 30.92], [0.39, 2.72, 30.56], [-10.45, 0.79, 28.5], [-1.35, 1.54, 28.39], [-3.69, 5.34, 38.05], [-6.82, 6.18, 37.77], [-5.38, 4.21, 35.82], [-8.45, 5.01, 35.42], [-6.4, 6.04, 33.33], [-4.04, 3.88, 32.99], [-8.09, 4.92, 30.94], [-5.01, 5.67, 30.57], [-3.66, 3.72, 28.19], [-6.8, 4.69, 28.28], [-9.13, 8.31, 38.05], [-2.06, 0.24, 37.77], [1.42, 7.18, 35.82], [-1.66, 7.98, 35.42], [-1.64, 0.1, 33.33], [-9.47, 6.85, 32.99], [-1.35, 7.92, 30.9], [1.75, 8.68, 30.63], [-9.13, 6.78, 28.64], [0.06, 7.54, 28.34], [-9.81, 5.34, 38.05], [-0.7, 6.18, 37.77], [0.74, 4.21, 35.82], [-2.34, 5.01, 35.42], [-0.28, 6.04, 33.33], [-10.15, 3.88, 32.99], [-1.99, 4.86, 30.87], [1.0, 5.72, 30.56], [-9.69, 3.78, 28.65], [-0.57, 4.41, 28.1]], "relaxed_positions_A": [[-6.12, 4.01, 6.75], [-6.12, 1.74, 7.44], [-6.12, 7.85, 7.43], [-8.16, 4.88, 7.46], [-8.16, 2.65, 8.19], [-6.12, 1.31, 9.71], [-8.16, 7.92, 10.32], [-6.12, 5.05, 10.4], [-8.16, 2.17, 10.55], [-6.12, 8.82, 11.18], [-8.16, 7.44, 12.68], [-8.16, 5.18, 13.35], [-6.12, 2.28, 13.42], [-6.12, 8.3, 13.49], [-6.12, 6.04, 14.16], [-8.16, 4.64, 15.65], [-8.16, 2.38, 16.32], [-8.16, 8.4, 16.39], [-6.12, 5.5, 16.46], [-6.12, 3.24, 17.13], [-8.16, 1.84, 18.61], [-6.12, 8.5, 19.29], [-8.16, 5.6, 19.36], [-6.12, 2.7, 19.42], [-6.12, 0.44, 20.1], [-6.13, 7.98, 21.58], [-6.13, 5.7, 22.26], [-8.15, 2.81, 22.44], [-8.13, 8.88, 22.4], [-8.14, 6.64, 23.09], [-6.14, 5.1, 24.57], [-6.0, 2.79, 25.2], [-8.15, 0.07, 25.45], [-8.11, 6.06, 25.38], [-7.83, 3.52, 26.74], [-2.04, 4.01, 6.75], [-2.04, 1.74, 7.44], [-2.05, 7.85, 7.43], [-4.08, 4.88, 7.46], [-4.08, 2.65, 8.19], [-2.04, 1.31, 9.71], [-4.08, 7.92, 10.32], [-2.04, 5.05, 10.4], [-4.08, 2.17, 10.55], [-2.04, 8.82, 11.18], [-4.08, 7.44, 12.68], [-4.08, 5.18, 13.35], [-2.04, 2.28, 13.42], [-2.04, 8.3, 13.49], [-2.04, 6.04, 14.16], [-4.08, 4.64, 15.65], [-4.08, 2.38, 16.32], [-4.08, 8.4, 16.39], [-2.04, 5.5, 16.46], [-2.04, 3.24, 17.13], [-4.08, 1.84, 18.61], [-2.04, 8.5, 19.29], [-4.08, 5.6, 19.36], [-2.04, 2.7, 19.42], [-2.04, 0.44, 20.1], [-2.04, 7.97, 21.57], [-2.06, 5.7, 22.21], [-4.08, 2.82, 22.31], [-4.08, 8.83, 22.4], [-4.1, 6.58, 23.02], [-2.06, 5.15, 24.47], [-2.06, 2.91, 25.2], [-4.03, 0.03, 25.31], [-4.08, 6.05, 25.35], [-4.07, 3.76, 26.13], [-10.19, 4.01, 6.75], [-10.2, 1.74, 7.44], [-10.2, 7.85, 7.43], [-0.0, 4.88, 7.46], [-0.0, 2.65, 8.19], [-10.2, 1.31, 9.71], [-0.0, 7.92, 10.32], [-10.2, 5.05, 10.4], [-0.0, 2.17, 10.55], [-10.2, 8.82, 11.18], [0.0, 7.44, 12.68], [0.0, 5.18, 13.35], [-10.2, 2.28, 13.42], [-10.2, 8.3, 13.49], [-10.2, 6.04, 14.16], [0.0, 4.64, 15.65], [0.0, 2.38, 16.32], [0.0, 8.4, 16.39], [-10.2, 5.5, 16.46], [-10.2, 3.24, 17.13], [0.0, 1.84, 18.61], [-10.2, 8.5, 19.29], [0.0, 5.6, 19.36], [-10.2, 2.7, 19.42], [-10.2, 0.44, 20.1], [-10.17, 7.99, 21.61], [-10.14, 5.7, 22.25], [0.02, 2.73, 22.46], [-0.01, 8.84, 22.37], [0.03, 6.57, 22.95], [-10.12, 5.12, 24.56], [-10.21, 2.96, 25.49], [2.02, 8.8, 26.11], [0.0, 6.05, 25.22], [-0.09, 3.85, 26.07], [-4.45, 2.37, 38.04], [-7.58, 3.21, 37.77], [-6.14, 1.24, 35.81], [-9.21, 2.04, 35.41], [-7.16, 3.07, 33.32], [-4.79, 0.9, 32.98], [-8.8, 1.91, 30.88], [-5.84, 2.77, 30.45], [-4.34, 0.69, 28.35], [-7.49, 1.64, 28.07], [-3.09, 8.31, 38.04], [-8.26, 0.24, 37.77], [-4.78, 7.18, 35.81], [-7.85, 7.98, 35.41], [-7.84, 0.1, 33.32], [-3.44, 6.85, 32.98], [-7.46, 7.87, 30.93], [-4.45, 8.73, 30.5], [-2.96, 6.67, 28.64], [-6.08, 7.53, 28.24], [-10.57, 2.37, 38.04], [-1.46, 3.21, 37.77], [-0.02, 1.24, 35.81], [-3.1, 2.04, 35.41], [-1.04, 3.07, 33.32], [-10.91, 0.9, 32.98], [-2.81, 1.95, 30.91], [0.32, 2.7, 30.57], [-10.44, 0.8, 28.53], [-1.36, 1.49, 28.36], [-3.77, 5.34, 38.04], [-6.9, 6.18, 37.77], [-5.46, 4.21, 35.81], [-8.53, 5.01, 35.41], [-6.48, 6.05, 33.32], [-4.11, 3.88, 32.98], [-8.13, 4.93, 30.94], [-5.07, 5.69, 30.58], [-3.63, 3.71, 28.16], [-6.79, 4.66, 28.25], [-9.21, 8.31, 38.04], [-2.14, 0.24, 37.77], [1.34, 7.18, 35.81], [-1.74, 7.98, 35.41], [-1.72, 0.1, 33.32], [-9.55, 6.85, 32.98], [-1.4, 7.91, 30.89], [1.67, 8.67, 30.62], [-9.15, 6.75, 28.62], [0.03, 7.49, 28.32], [-9.89, 5.34, 38.04], [-0.78, 6.18, 37.77], [0.66, 4.21, 35.81], [-2.42, 5.01, 35.41], [-0.36, 6.05, 33.32], [-10.23, 3.88, 32.98], [-2.04, 4.85, 30.83], [0.96, 5.72, 30.59], [-9.68, 3.75, 28.66], [-0.52, 4.36, 28.07]], "largest_force_eV_per_A": 0.073}, "run_times": ["structure search with the learned potential PET-MAD and D3 (165 atoms): 133 s on 16 vCPUs (AMD EPYC).", "r²SCAN+rVV10 potentials and edges of a bulk crystal in our DFT code (5 atoms): 6 s on 16 vCPUs (AMD EPYC).", "HSE06 band edges of a bulk crystal in our DFT code (5 atoms): 37 s on 16 vCPUs (Intel Xeon).", "r²SCAN+rVV10 relaxation of a slab in our DFT code, 3 runs (60 to 165 atoms): 254 to 777 s each on 16 vCPUs (Intel Xeon).", "r²SCAN+rVV10 single point of a slab in our DFT code (165 atoms): 507 s on 60 vCPUs (Intel Xeon).", "r²SCAN+rVV10 single point of a slab in our DFT code, 2 runs (60 to 105 atoms): 340 to 344 s each on 16 vCPUs (Intel Xeon)."]}